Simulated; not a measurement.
{"series": "Thermal ALD from TiF4 and Si2H6", "what_changes": "the film or its face", "about": "These values are gathered from the members' own records, and the series may have further members that aren't given here. A pair of members is compared in the methods that have both. The methods disagree on it if two put it in opposite orders, each by more than any stated margin, and it's otherwise too close to tell if one is within that margin. Signs are counted likewise. A percentage is null where the mean size is within the margin. Agreement between methods doesn't show that they're right.", "quantities": [{"quantity": "the lowest temperature at which the film grows, limited or not, in K", "methods_and_checks": ["Our own mean-field simulations of thermal ALD on one face of the film, every 25 °C from 50 to 650 °C, with rate constants from plane-wave DFT: rev-vdW-DF2's structures and vibrations, and each functional's single points. Doses are 10 Pa of the precursor for 2 s and 100 Pa of each co-reactant for 10 s. optB88-vdW is close kin to rev-vdW-DF2, and RPBE has no dispersion, which can give a molecule a false barrier to landing. The model has only the film's own surface and buries free carbon only where a quantity says so, so it can miss the decomposition that ends a real window. It assumes that by-products never return, so that an uphill cycle can run, that a dose of Si or B limits itself, and that just one layer of a compound film can react in a cycle, and mixes freely. It also assumes that H and a co-reactant's own species don't crowd the precursor's, though in DFT's layers they do. Many windows rest on that, so a note gives rev-vdW-DF2's value with shared crowding where it differs. Each cycle has its own list of steps, whose choice can change a carbon-bearing precursor's growth hundreds of times, and decide whether there is any. A full layer can jam, since a step's products need their whole size in it, which can give a false lack of growth. Growth counts as the film's where it's near its composition, the precursor doesn't go on depositing with its residues, and no one foreign solid stays favoured, with over one atom a nm² of its foreign elements on the face, through all the doses (in unlimited growth, the precursor's) of the last cycle, or of most of the last ones where they swing. One usually is after some dose, so a real film may be impure. Growth doesn't count as self-limited where a longer dose of the precursor, or of a co-reactant with Al or Zn, was found to raise the deposit steeply, to several layers. All four functionals put every checked deposition from a halide, a carbonyl or RuO4 too far uphill, by about half of its enthalpy's mean size, so a lack of growth, or etching, may be false even where they agree. This model missed our pass mark against published processes (70% of each outcome right, and temperatures within 50 K, better than guessing their median and 75% in order). So did an earlier version, whose cases guided its changes. It ran at its own doses, on flat faces, and is fitted to no case, but wasn't built blind to any. Growth counted, self-limited or not, at any temperature that the paper tried, unless one foreign solid stayed favoured. The figures are rev-vdW-DF2's. Its new cases are too few for a pass. Of 6 processes that grew the metal, it grew it in 3, but all of those are just old cases with one more dose. In 6 that grew an oxide or a nitride, it grew no metal, but nothing else either. For 7 precursors, its temperatures of decomposition were a mean 219 K from the published ones (42% of the absolute temperature; +162 K with its sign), or 120 K (23%; +40 K) if their carbon can become graphite, against 85 K for guessing their median. Many of the published ones are only upper bounds, and one is disputed. On the old cases, which are no test of the changes, it grew the metal in 19 of the 24 that did (RPBE in 4, and rev-vdW-DF2 in 2 if every adsorbate crowds every other), and wrongly in 3 of the 11 that didn't. It was off by 78 K (16%; +58 K) in 18 lowest reported temperatures of growth, against 47 K for guessing, and by 267 K (50%; +255 K) in 8 of decomposition, or 126 K (24%; +37 K) with graphite, against 86 K. Temperatures outside 50 to 650 °C count as those ends, and without graphite 9 of the 15 precursors didn't decompose below 650 °C. Most of the processes that grew the metal burn the ligands of Ru, Rh or Ir, and none confirms the model's growth from a chloride, or of a silicide or an aluminide. The model also missed our pass mark on published processes for Co, Cu, Ni, Pt, W and four nitrides, with no silicide or aluminide among them. They were listed beforehand, but the model was then changed after runs on closely related cycles, and a few weren't calculated. In rev-vdW-DF2 it grew the metal in 13 of 15 that did (7 if every adsorbate crowds every other, and 4 in RPBE), though two of those were only a Cu precursor's own decomposition. The count stayed at 13 until more of nitrogen's steps were added, which made it 14, but that came after these results had been seen, so the gain is no test. It grew the metal in just 2 of 12 more that had been set aside as poorer tests. It grew a conducting nitride in 2 of 10 that did, and only from 450 °C. Of 28 that gave an oxide, another nitride or nothing, it wrongly grew the conductor in 11 (4 with that crowding), and nothing in 14. With O₂ or O₃ as the only co-reactant, all 12 processes of Co, Cu, Ni and W really gave oxides, but it gave the metal in 7. It was off by a mean 122 K (23% of the absolute temperature; +89 K with its sign) in 11 lowest reported temperatures of growth, most of all on the nitrides, against 79 K for guessing their median. In 11 temperatures of decomposition, many only bounds and none on Cu or Ni, it was off by 264 K (51%; +264 K), or 135 K (26%; +84 K) with graphite, against 66 K. Those figures count as 650 °C the 2 that didn't grow below that, and the 7 that didn't decompose (1 with graphite)."], "members": [{"member": "C49-TiSi₂(021)", "note": "None up to 923 K in RPBE. With shared crowding, 573 K. TiF3 leaves as fast as its vapour pressure in the model allows at 375 to 450 °C in r²SCAN+rVV10; 325 to 350 °C in optB88-vdW. That rate is an upper bound, and the pressure can be several powers of ten off, so any etching, onset or end of growth there is unsure. In rev-vdW-DF2 at 350 to 400 °C a dose converts or removes nearly all of the main solid in the one layer within reach, so with a deeper reach it might go on.", "rev-vdW-DF2": 473.0, "r²SCAN+rVV10": 498.0, "optB88-vdW": 423.0}, {"member": "C54-TiSi₂(111)", "note": "None up to 923 K in RPBE. With shared crowding, none. TiF3 leaves as fast as its vapour pressure in the model allows at 375 to 425 °C in r²SCAN+rVV10; 325 to 350 °C in optB88-vdW. That rate is an upper bound, and the pressure can be several powers of ten off, so any etching, onset or end of growth there is unsure. In rev-vdW-DF2 at 350 to 400 °C a dose converts or removes nearly all of the main solid in the one layer within reach, so with a deeper reach it might go on. Near or below the simulated amounts of Si*, DFT's layers rebuild the face or react, so their saturation is unsure, and a real face may go on reacting.", "rev-vdW-DF2": 548.0, "optB88-vdW": 473.0}, {"member": "C54-TiSi₂(131)", "note": "That rate is an upper bound, and the pressure can be several powers of ten off, so any etching, onset or end of growth there is unsure. Whether the film grows up to 400 °C in rev-vdW-DF2 is reversed if a metal atom can join or leave the film with one halogen, as at a kink. Near or below the simulated amounts of Si*, DFT's layers rebuild the face or react, so their saturation is unsure, and a real face may go on reacting.", "rev-vdW-DF2": 698.0, "r²SCAN+rVV10": 748.0, "optB88-vdW": 698.0, "RPBE": 648.0}, {"member": "Ti₅Si₃(0001)", "note": "None up to 923 K in rev-vdW-DF2, r²SCAN+rVV10, optB88-vdW and RPBE. TiF3 leaves as fast as its vapour pressure in the model allows at 375 to 500 °C in r²SCAN+rVV10; 325 to 400 °C in optB88-vdW. That rate is an upper bound, and the pressure can be several powers of ten off, so any etching, onset or end of growth there is unsure. In rev-vdW-DF2 at 375 to 400 °C a dose converts or removes nearly all of the main solid in the one layer within reach, so with a deeper reach it might go on."}]}, {"quantity": "the width of the film's window of self-limited growth up to 400 °C, in K (25 for each temperature in it)", "methods_and_checks": ["Our own mean-field simulations of thermal ALD on one face of the film, every 25 °C from 50 to 650 °C, with rate constants from plane-wave DFT: rev-vdW-DF2's structures and vibrations, and each functional's single points. Doses are 10 Pa of the precursor for 2 s and 100 Pa of each co-reactant for 10 s. optB88-vdW is close kin to rev-vdW-DF2, and RPBE has no dispersion, which can give a molecule a false barrier to landing. The model has only the film's own surface and buries free carbon only where a quantity says so, so it can miss the decomposition that ends a real window. It assumes that by-products never return, so that an uphill cycle can run, that a dose of Si or B limits itself, and that just one layer of a compound film can react in a cycle, and mixes freely. It also assumes that H and a co-reactant's own species don't crowd the precursor's, though in DFT's layers they do. Many windows rest on that, so a note gives rev-vdW-DF2's value with shared crowding where it differs. Each cycle has its own list of steps, whose choice can change a carbon-bearing precursor's growth hundreds of times, and decide whether there is any. A full layer can jam, since a step's products need their whole size in it, which can give a false lack of growth. Growth counts as the film's where it's near its composition, the precursor doesn't go on depositing with its residues, and no one foreign solid stays favoured, with over one atom a nm² of its foreign elements on the face, through all the doses (in unlimited growth, the precursor's) of the last cycle, or of most of the last ones where they swing. One usually is after some dose, so a real film may be impure. Growth doesn't count as self-limited where a longer dose of the precursor, or of a co-reactant with Al or Zn, was found to raise the deposit steeply, to several layers. All four functionals put every checked deposition from a halide, a carbonyl or RuO4 too far uphill, by about half of its enthalpy's mean size, so a lack of growth, or etching, may be false even where they agree. This model missed our pass mark against published processes (70% of each outcome right, and temperatures within 50 K, better than guessing their median and 75% in order). So did an earlier version, whose cases guided its changes. It ran at its own doses, on flat faces, and is fitted to no case, but wasn't built blind to any. Growth counted, self-limited or not, at any temperature that the paper tried, unless one foreign solid stayed favoured. The figures are rev-vdW-DF2's. Its new cases are too few for a pass. Of 6 processes that grew the metal, it grew it in 3, but all of those are just old cases with one more dose. In 6 that grew an oxide or a nitride, it grew no metal, but nothing else either. For 7 precursors, its temperatures of decomposition were a mean 219 K from the published ones (42% of the absolute temperature; +162 K with its sign), or 120 K (23%; +40 K) if their carbon can become graphite, against 85 K for guessing their median. Many of the published ones are only upper bounds, and one is disputed. On the old cases, which are no test of the changes, it grew the metal in 19 of the 24 that did (RPBE in 4, and rev-vdW-DF2 in 2 if every adsorbate crowds every other), and wrongly in 3 of the 11 that didn't. It was off by 78 K (16%; +58 K) in 18 lowest reported temperatures of growth, against 47 K for guessing, and by 267 K (50%; +255 K) in 8 of decomposition, or 126 K (24%; +37 K) with graphite, against 86 K. Temperatures outside 50 to 650 °C count as those ends, and without graphite 9 of the 15 precursors didn't decompose below 650 °C. Most of the processes that grew the metal burn the ligands of Ru, Rh or Ir, and none confirms the model's growth from a chloride, or of a silicide or an aluminide. The model also missed our pass mark on published processes for Co, Cu, Ni, Pt, W and four nitrides, with no silicide or aluminide among them. They were listed beforehand, but the model was then changed after runs on closely related cycles, and a few weren't calculated. In rev-vdW-DF2 it grew the metal in 13 of 15 that did (7 if every adsorbate crowds every other, and 4 in RPBE), though two of those were only a Cu precursor's own decomposition. The count stayed at 13 until more of nitrogen's steps were added, which made it 14, but that came after these results had been seen, so the gain is no test. It grew the metal in just 2 of 12 more that had been set aside as poorer tests. It grew a conducting nitride in 2 of 10 that did, and only from 450 °C. Of 28 that gave an oxide, another nitride or nothing, it wrongly grew the conductor in 11 (4 with that crowding), and nothing in 14. With O₂ or O₃ as the only co-reactant, all 12 processes of Co, Cu, Ni and W really gave oxides, but it gave the metal in 7. It was off by a mean 122 K (23% of the absolute temperature; +89 K with its sign) in 11 lowest reported temperatures of growth, most of all on the nitrides, against 79 K for guessing their median. In 11 temperatures of decomposition, many only bounds and none on Cu or Ni, it was off by 264 K (51%; +264 K), or 135 K (26%; +84 K) with graphite, against 66 K. Those figures count as 650 °C the 2 that didn't grow below that, and the 7 that didn't decompose (1 with graphite)."], "members": [{"member": "C49-TiSi₂(021)", "note": "With shared crowding, 125 K. TiF3 leaves as fast as its vapour pressure in the model allows at 375 to 450 °C in r²SCAN+rVV10; 325 to 350 °C in optB88-vdW. That rate is an upper bound, and the pressure can be several powers of ten off, so any etching, onset or end of growth there is unsure. In rev-vdW-DF2 at 350 to 400 °C a dose converts or removes nearly all of the main solid in the one layer within reach, so with a deeper reach it might go on.", "RPBE": 0.0}, {"member": "C54-TiSi₂(111)", "note": "With shared crowding, 0 K. TiF3 leaves as fast as its vapour pressure in the model allows at 375 to 425 °C in r²SCAN+rVV10; 325 to 350 °C in optB88-vdW. That rate is an upper bound, and the pressure can be several powers of ten off, so any etching, onset or end of growth there is unsure. In rev-vdW-DF2 at 350 to 400 °C a dose converts or removes nearly all of the main solid in the one layer within reach, so with a deeper reach it might go on. Near or below the simulated amounts of Si*, DFT's layers rebuild the face or react, so their saturation is unsure, and a real face may go on reacting.", "rev-vdW-DF2": 150.0, "RPBE": 0.0}, {"member": "C54-TiSi₂(131)", "note": "That rate is an upper bound, and the pressure can be several powers of ten off, so any etching, onset or end of growth there is unsure. Whether the film grows up to 400 °C in rev-vdW-DF2 is reversed if a metal atom can join or leave the film with one halogen, as at a kink. Near or below the simulated amounts of Si*, DFT's layers rebuild the face or react, so their saturation is unsure, and a real face may go on reacting.", "rev-vdW-DF2": 0.0, "r²SCAN+rVV10": 0.0, "optB88-vdW": 0.0}, {"member": "Ti₅Si₃(0001)", "note": "TiF3 leaves as fast as its vapour pressure in the model allows at 375 to 500 °C in r²SCAN+rVV10; 325 to 400 °C in optB88-vdW. That rate is an upper bound, and the pressure can be several powers of ten off, so any etching, onset or end of growth there is unsure. In rev-vdW-DF2 at 375 to 400 °C a dose converts or removes nearly all of the main solid in the one layer within reach, so with a deeper reach it might go on.", "rev-vdW-DF2": 0.0, "r²SCAN+rVV10": 0.0, "optB88-vdW": 0.0, "RPBE": 0.0}]}]}